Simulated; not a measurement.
{"material": "amorphous Ge₃₁Si₂₀S₄₀.₂Se₈.₈", "family": "chalcogenide glasses", "design": {"Ge": 31, "As": 0, "Sb": 0, "Si": 20, "Ga": 0, "chalcogens": {"S": 82, "Se": 18}}, "nominal_atomic_percent": {"Ge": 31, "Si": 20, "S": 40.18, "Se": 8.82}, "method": "One small cell of this glass, which a learned potential quenched from the melt. r²SCAN-D3 in the DFT code relaxed the atoms without spin, in a cell whose volume the potential had set, and HSE06 was run on the result. A gap lies between a cell's highest filled and lowest empty levels at Γ. The gap without tail states leaves about four orbitals per hundred atoms out of each band. The formation energy is from the elements' crystals, with no correction. The quench is many orders of magnitude faster than any real melt's, and the glass has no hydrogen or pores, so a deposited film may be denser or lighter. This composition may crystallise or unmix when it is really melted. In tests r²SCAN-D3 lowered the potential's resting cells by 20 to 75 meV/atom, so the potential's structures are approximate.", "check_against_measurements": "None of these values has been checked against measurements.", "atoms_in_the_cell": {"Ge": 25, "S": 32, "Se": 7, "Si": 16}, "shows_crystalline_order": false, "formation_energy_ev_per_atom": -0.281, "r2scan_gap_ev": 0.997, "r2scan_gap_without_tail_states_ev": 1.692, "hse06_gap_ev": 1.325, "hse06_gap_without_tail_states_ev": 2.083, "relaxation": {"converged": true, "steps": 21, "energy_change_ev": -2.317, "largest_force_left_ev_per_angstrom": 0.039}, "structure_from_the_learned_potential": {"cubic_cell_side_angstrom": 13.164, "positions_angstrom": {"Ge": [[4.906, 2.72, 10.328], [7.095, 7.115, 0.946], [1.446, 8.085, 1.762], [4.839, 3.983, 4.165], [7.946, 0.017, 0.392], [7.138, 9.624, 9.542], [4.276, 5.846, 2.667], [2.877, 2.356, 4.022], [8.245, 2.039, 4.968], [3.595, 5.463, 8.653], [6.007, 3.001, 8.03], [12.056, 9.154, 8.941], [3.625, 9.528, 1.867], [6.321, 3.674, 12.194], [1.879, 6.144, 3.366], [6.507, 2.062, 0.899], [4.989, 4.708, 6.542], [5.588, 7.863, 8.55], [6.497, 6.675, 6.564], [9.809, 0.096, 4.477], [6.891, 3.041, 3.142], [8.267, 0.179, 8.235], [4.372, 0.576, 0.849], [8.262, 3.725, 8.687], [5.492, 7.982, 2.746]], "S": [[7.017, 9.241, 11.918], [1.937, 9.057, 7.792], [5.927, 11.788, 1.064], [12.495, 11.258, 7.981], [10.368, 10.109, 10.31], [1.578, 6.745, 13.049], [10.189, 6.703, 7.704], [11.222, 7.115, 0.263], [5.6, 11.373, 9.042], [9.388, 11.832, 6.429], [11.767, 1.151, 1.499], [2.333, 12.601, 7.138], [2.808, 7.33, 5.154], [7.509, 0.167, 11.226], [11.369, 4.465, 5.135], [1.118, 10.757, 4.81], [1.853, 2.54, 1.926], [8.102, 12.064, 3.448], [12.566, 12.638, 11.562], [1.108, 12.255, 1.534], [10.118, 3.781, 12.061], [0.467, 5.844, 7.373], [9.688, 2.047, 8.191], [6.099, 10.265, 5.75], [12.343, 6.082, 10.587], [2.947, 3.75, 10.049], [3.734, 9.589, 12.716], [8.732, 6.514, 11.038], [0.37, 0.982, 4.559], [0.331, 9.314, 11.361], [5.595, 5.976, 9.803], [8.737, 8.795, 4.584]], "Se": [[11.081, 10.689, 0.707], [8.31, 5.039, 3.142], [12.373, 8.088, 5.222], [6.521, 1.12, 6.538], [3.938, 0.564, 11.286], [5.253, 5.602, 0.237], [3.815, 0.102, 3.91]], "Si": [[0.53, 0.956, 2.393], [12.409, 12.525, 0.522], [1.932, 12.693, 5.055], [8.081, 10.77, 5.102], [5.538, 10.614, 12.487], [11.805, 10.648, 11.717], [10.618, 5.852, 11.803], [12.94, 7.366, 12.179], [9.21, 4.303, 5.157], [6.632, 8.354, 4.851], [11.767, 6.198, 6.352], [1.114, 10.856, 6.963], [5.687, 12.296, 10.917], [8.324, 4.391, 11.019], [8.52, 5.503, 7.059], [1.138, 7.623, 6.393]]}}, "structure_relaxed_by_dft": {"cubic_cell_side_angstrom": 13.164, "positions_angstrom": {"Ge": [[4.75, 2.982, 10.276], [7.199, 7.46, 0.575], [1.765, 7.627, 2.0], [4.474, 4.161, 4.125], [7.939, 0.378, 0.531], [6.84, 9.571, 9.651], [4.459, 6.218, 2.46], [3.659, 1.767, 3.521], [8.013, 2.044, 4.971], [3.778, 5.651, 8.573], [5.988, 3.019, 7.99], [11.976, 9.295, 9.101], [3.678, 9.447, 2.234], [6.162, 3.811, 12.29], [2.077, 5.574, 3.48], [6.142, 2.15, 0.983], [4.987, 4.786, 6.516], [5.331, 7.749, 8.682], [6.472, 6.792, 6.656], [10.038, 0.331, 4.811], [6.628, 3.206, 3.191], [8.208, 0.143, 8.276], [4.086, 0.571, 0.652], [8.216, 3.675, 8.711], [5.831, 8.306, 2.652]], "S": [[6.903, 9.353, 12.075], [1.618, 8.831, 7.658], [6.523, 11.757, 1.356], [12.658, 11.411, 8.291], [10.08, 10.207, 10.328], [1.667, 6.935, 12.936], [10.279, 6.629, 7.676], [11.184, 7.171, 0.329], [5.455, 11.417, 9.298], [9.527, 11.929, 6.605], [11.976, 1.287, 1.649], [2.6, 12.13, 6.816], [2.833, 7.225, 5.0], [7.497, 0.351, 11.353], [11.125, 4.206, 5.192], [0.414, 10.732, 4.846], [2.342, 2.233, 1.532], [8.836, 12.004, 3.467], [12.189, 12.775, 11.64], [1.007, 12.086, 1.35], [9.985, 3.915, 12.189], [0.484, 5.584, 7.141], [9.627, 2.015, 8.117], [6.37, 10.399, 5.727], [12.342, 6.139, 10.652], [2.814, 4.09, 9.916], [3.68, 10.071, 0.036], [8.756, 6.587, 10.906], [1.226, 0.948, 4.355], [0.028, 9.491, 11.461], [5.82, 5.791, 9.778], [8.952, 8.78, 4.694]], "Se": [[10.799, 10.816, 0.831], [8.263, 5.002, 3.105], [12.328, 7.759, 4.965], [6.388, 1.066, 6.561], [3.84, 0.814, 11.161], [5.146, 5.945, 0.031], [3.756, 11.775, 3.339]], "Si": [[0.83, 0.84, 2.21], [12.215, 12.588, 0.587], [2.038, 12.085, 4.768], [8.396, 10.816, 5.133], [5.598, 10.898, 12.844], [11.418, 10.771, 11.796], [10.57, 5.936, 11.835], [12.913, 7.442, 12.244], [8.953, 4.308, 5.206], [6.819, 8.445, 4.876], [11.713, 5.959, 6.251], [0.947, 10.752, 6.953], [5.669, 12.48, 11.108], [8.219, 4.488, 11.039], [8.497, 5.53, 7.156], [1.069, 7.396, 6.151]]}}, "run_times": ["a learned potential's quench at 0.5 K/ps in LAMMPS, 4 melts to a run, 4 runs (399 to 401 atoms): 8,189 to 8,534 s each on 4 vCPUs (AMD EPYC).", "a learned potential's quench of 6 small cells in LAMMPS (80 atoms): 407 s on 4 vCPUs (AMD EPYC).", "r²SCAN-D3 relaxation, 6 runs (79 to 81 atoms): 103 to 191 s each on 16 vCPUs (AMD EPYC).", "r²SCAN-D3 single point, 6 runs (79 to 81 atoms): 8 to 11 s each on 16 vCPUs (AMD EPYC).", "HSE06 single point, 6 runs (79 to 81 atoms): 21 to 38 s each on 16 vCPUs (AMD EPYC)."]}